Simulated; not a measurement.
{"series": "added HX (15.3 per nm², or 3 for each (1×1) cell of the unreconstructed face), on bare α-Al₂O₃(0001)", "what_changes": "the halogen X", "about": "These values are gathered from the members' own records, and the series may have further members that aren't given here. A pair of members is compared in the methods that have both. The methods disagree on it if two put it in opposite orders, each by more than any stated margin, and it's otherwise too close to tell if one is within that margin. Signs are counted likewise. A percentage is null where the mean size is within the margin. Agreement between methods doesn't show that they're right.", "quantities": [{"quantity": "the mean energy of HX(g) → HX(surface, split or whole), in eV", "methods_and_checks": ["r²SCAN+rVV10, on the lowest structures that a search on learned potentials and DFT's relaxations found. A mean or a change counts from the starting surface. RPBE, rev-vdW-DF2 and HSE06 are single points on the r²SCAN+rVV10 structures and lattice, and of those only rev-vdW-DF2 has dispersion. The cell keeps the untreated lattice, so a modified layer can be strained. Energies have no zero-point, thermal or spin–orbit terms, and none is a barrier. These values haven't been checked against measurements."], "members": [{"member": "F", "note": "Back bonds broken in the cell: 24. Added atoms that lie beneath a neighbour, other than H on N, O or a halogen: 2. Atoms other than H, N, O, S and halogens that lie over 1.2 Å from the starting places that they best match: 4 Al (up to 4.3 Å; 2 lifted by over 1.5 Å, and at most 3.2). Still whole: 0 of the 21 HF. New bonds among the surface's own atoms: 7 Al–O. Formed, and still on the surface: 8 H₂O (4 bonded to an atom of the surface).", "r²SCAN+rVV10": -1.72, "RPBE": -1.23, "rev-vdW-DF2": -1.54, "HSE06": -1.47}, {"member": "Cl", "note": "Back bonds broken in the cell: 10. Added atoms that lie beneath a neighbour, other than H on N, O or a halogen: 4. Atoms other than H, N, O, S and halogens that lie over 1.2 Å from the starting places that they best match: 4 Al (up to 5.4 Å; 2 lifted by over 1.5 Å, and at most 4.9). Still whole: 8 of the 21 HCl. New bonds among the surface's own atoms: 4 Al–O.", "r²SCAN+rVV10": -0.95, "RPBE": -0.5, "rev-vdW-DF2": -0.86, "HSE06": -0.71}], "agreement": {"margin": 0.03, "all methods": {"on_each_member's_sign": {"agree": 2, "disagree": 0}, "on_each_pair's_order": {"agree": 1, "disagree": 0}}, "RPBE against r²SCAN+rVV10": {"on_each_member's_sign": {"agree": 2, "disagree": 0}, "on_each_pair's_order": {"agree": 1, "disagree": 0}, "mean_difference": 0.47, "mean_absolute_difference_as_percent_of_the_mean_size": 35.2, "mean_absolute_difference_in_changes_between_members_as_percent_of_their_mean_size": 5.2}, "rev-vdW-DF2 against r²SCAN+rVV10": {"on_each_member's_sign": {"agree": 2, "disagree": 0}, "on_each_pair's_order": {"agree": 1, "disagree": 0}, "mean_difference": 0.135, "mean_absolute_difference_as_percent_of_the_mean_size": 10.1, "mean_absolute_difference_in_changes_between_members_as_percent_of_their_mean_size": 11.7}, "HSE06 against r²SCAN+rVV10": {"on_each_member's_sign": {"agree": 2, "disagree": 0}, "on_each_pair's_order": {"agree": 1, "disagree": 0}, "mean_difference": 0.245, "mean_absolute_difference_as_percent_of_the_mean_size": 18.4, "mean_absolute_difference_in_changes_between_members_as_percent_of_their_mean_size": 1.3}}}, {"quantity": "the rise of the vacuum level over the slab's inside, in eV", "methods_and_checks": ["r²SCAN+rVV10, on the lowest structures that a search on learned potentials and DFT's relaxations found. A mean or a change counts from the starting surface. RPBE, rev-vdW-DF2 and HSE06 are single points on the r²SCAN+rVV10 structures and lattice, and of those only rev-vdW-DF2 has dispersion. The cell keeps the untreated lattice, so a modified layer can be strained. Energies have no zero-point, thermal or spin–orbit terms, and none is a barrier. These values haven't been checked against measurements. A rebuilt layer's shift of levels depends on the structure that its search ended in, which all the methods share. In 76 such layers a second search moved it by a mean 22% (0.24 eV) in r²SCAN+rVV10, and by up to 2 eV, with a change of sign. It moved 78 plain overlayers' shifts by a mean 4%, and seven of those by 0.05 to 0.5 eV."], "members": [{"member": "F", "r²SCAN+rVV10": 1.19, "RPBE": 1.19, "rev-vdW-DF2": 1.09, "HSE06": 1.32}, {"member": "Cl", "r²SCAN+rVV10": 2.2, "RPBE": 2.22, "rev-vdW-DF2": 2.04, "HSE06": 2.31}], "agreement": {"margin": 0.03, "all methods": {"on_each_member's_sign": {"agree": 2, "disagree": 0}, "on_each_pair's_order": {"agree": 1, "disagree": 0}}, "RPBE against r²SCAN+rVV10": {"on_each_member's_sign": {"agree": 2, "disagree": 0}, "on_each_pair's_order": {"agree": 1, "disagree": 0}, "mean_difference": 0.01, "mean_absolute_difference_as_percent_of_the_mean_size": 0.6, "mean_absolute_difference_in_changes_between_members_as_percent_of_their_mean_size": 2.0}, "rev-vdW-DF2 against r²SCAN+rVV10": {"on_each_member's_sign": {"agree": 2, "disagree": 0}, "on_each_pair's_order": {"agree": 1, "disagree": 0}, "mean_difference": -0.13, "mean_absolute_difference_as_percent_of_the_mean_size": 7.7, "mean_absolute_difference_in_changes_between_members_as_percent_of_their_mean_size": 5.9}, "HSE06 against r²SCAN+rVV10": {"on_each_member's_sign": {"agree": 2, "disagree": 0}, "on_each_pair's_order": {"agree": 1, "disagree": 0}, "mean_difference": 0.12, "mean_absolute_difference_as_percent_of_the_mean_size": 7.1, "mean_absolute_difference_in_changes_between_members_as_percent_of_their_mean_size": 2.0}}}, {"quantity": "the energy to take off AlX₃(g), in eV", "methods_and_checks": ["r²SCAN+rVV10. Each value is one local removal from the lowest structure that a search found, with ligands from within 5 Å. What stays behind was only relaxed, so a value is an upper bound, and can jump by several eV between members with the atom that was within reach and how well its hole heals. All the methods share those structures, so their agreement doesn't make such a jump a trend in etching. None has been checked against a measurement. RPBE, rev-vdW-DF2 and HSE06 are single points on the r²SCAN+rVV10 structures and lattice, and of those only rev-vdW-DF2 has dispersion. The cell keeps the untreated lattice, so a modified layer can be strained. Energies have no zero-point, thermal or spin–orbit terms, and none is a barrier."], "members": [{"member": "F", "note": "Bonds cut: 1 Al–O and 2 Al–F. It had 3 of its 3 ligands already.", "r²SCAN+rVV10": 2.67, "RPBE": 1.43, "rev-vdW-DF2": 2.23, "HSE06": 2.06}, {"member": "Cl", "note": "Bonds cut: 4 Al–Cl and 1 Cl–H. It had 3 of its 3 ligands, but by the net change it left 2 of those behind, and took 2 from other atoms.", "r²SCAN+rVV10": 1.03, "RPBE": -0.16, "rev-vdW-DF2": 0.85, "HSE06": 0.46}], "agreement": {"margin": 0.03, "all methods": {"on_each_member's_sign": {"agree": 1, "disagree": 1}, "on_each_pair's_order": {"agree": 1, "disagree": 0}}, "RPBE against r²SCAN+rVV10": {"on_each_member's_sign": {"agree": 1, "disagree": 1}, "on_each_pair's_order": {"agree": 1, "disagree": 0}, "mean_difference": -1.21, "mean_absolute_difference_as_percent_of_the_mean_size": 65.7, "mean_absolute_difference_in_changes_between_members_as_percent_of_their_mean_size": 3.0}, "rev-vdW-DF2 against r²SCAN+rVV10": {"on_each_member's_sign": {"agree": 2, "disagree": 0}, "on_each_pair's_order": {"agree": 1, "disagree": 0}, "mean_difference": -0.31, "mean_absolute_difference_as_percent_of_the_mean_size": 16.8, "mean_absolute_difference_in_changes_between_members_as_percent_of_their_mean_size": 15.9}, "HSE06 against r²SCAN+rVV10": {"on_each_member's_sign": {"agree": 2, "disagree": 0}, "on_each_pair's_order": {"agree": 1, "disagree": 0}, "mean_difference": -0.59, "mean_absolute_difference_as_percent_of_the_mean_size": 31.9, "mean_absolute_difference_in_changes_between_members_as_percent_of_their_mean_size": 2.4}}}, {"quantity": "the energy to take off H₂O(g), in eV", "methods_and_checks": ["r²SCAN+rVV10. Each value is one local removal from the lowest structure that a search found, with ligands from within 5 Å. What stays behind was only relaxed, so a value is an upper bound, and can jump by several eV between members with the atom that was within reach and how well its hole heals. All the methods share those structures, so their agreement doesn't make such a jump a trend in etching. None has been checked against a measurement. RPBE, rev-vdW-DF2 and HSE06 are single points on the r²SCAN+rVV10 structures and lattice, and of those only rev-vdW-DF2 has dispersion. The cell keeps the untreated lattice, so a modified layer can be strained. Energies have no zero-point, thermal or spin–orbit terms, and none is a barrier."], "members": [{"member": "F", "note": "Bonds cut: none. It had 2 of its 2 ligands already.", "r²SCAN+rVV10": 0.85, "RPBE": 0.38, "rev-vdW-DF2": 0.78, "HSE06": 0.64}, {"member": "Cl", "note": "Bonds cut: 2 Al–O and 1 Cl–H. It had 1 of its 2 ligands, and took 1 from other atoms.", "r²SCAN+rVV10": 1.09, "RPBE": 0.85, "rev-vdW-DF2": 0.99, "HSE06": 0.9}], "agreement": {"margin": 0.03, "all methods": {"on_each_member's_sign": {"agree": 2, "disagree": 0}, "on_each_pair's_order": {"agree": 1, "disagree": 0}}, "RPBE against r²SCAN+rVV10": {"on_each_member's_sign": {"agree": 2, "disagree": 0}, "on_each_pair's_order": {"agree": 1, "disagree": 0}, "mean_difference": -0.355, "mean_absolute_difference_as_percent_of_the_mean_size": 36.6, "mean_absolute_difference_in_changes_between_members_as_percent_of_their_mean_size": 95.8}, "rev-vdW-DF2 against r²SCAN+rVV10": {"on_each_member's_sign": {"agree": 2, "disagree": 0}, "on_each_pair's_order": {"agree": 1, "disagree": 0}, "mean_difference": -0.085, "mean_absolute_difference_as_percent_of_the_mean_size": 8.8, "mean_absolute_difference_in_changes_between_members_as_percent_of_their_mean_size": 12.5}, "HSE06 against r²SCAN+rVV10": {"on_each_member's_sign": {"agree": 2, "disagree": 0}, "on_each_pair's_order": {"agree": 1, "disagree": 0}, "mean_difference": -0.2, "mean_absolute_difference_as_percent_of_the_mean_size": 20.6, "mean_absolute_difference_in_changes_between_members_as_percent_of_their_mean_size": 8.3}}}]}